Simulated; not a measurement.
{"reaction": "SiCl(CH3)3 + SiCl2 → CH3SiCl(CH3)SiCl2CH3", "what": "Insertion in the gas: SiCl2 inserts into the Si–CH3 bond.", "about": "One reaction of two uncharged molecules in the gas. The first is a precursor for atomic layer or chemical vapour deposition, a fragment of one or the product of its earlier exchanges, and the other a co-reactant, etchant, by-product or radical that it may meet. Such reactions run where doses overlap, and are only analogues of those on a surface. The reaction was listed by rule, so the same pair may react faster in another way, and its molecules may never have been made. Each is taken as a monomer, though some, such as BH3 and many of Al's, dimerise. Formulas show which atoms are joined, and no multiple bonds.", "method": {"program": "PySCF 2.15.1, in Gaussian basis sets with density fitting. Elements beyond Kr have scalar-relativistic core potentials, and lighter ones no relativity.", "search": "The learned potential OrbMol-v2 searched each molecule's shapes, conformers and spins. It sought the path from random guesses with the bonds half made, and by drawing the free molecules together, and followed each saddle down on both sides. Isomers of one complex are taken to interconvert freely.", "structures": "The lowest few forms of each molecule and the lowest path's saddles were relaxed in ωB97X-D3(BJ), in def2-TZVP with def2-SVP on C and H. So were that path's intermediates, and the reactants' complex and the deepest one where the potential binds them by over 34 kJ/mol, in one whole spin. That functional also gave the harmonic vibrations (by finite differences), the dipoles, the Mayer bond orders and the Hirshfeld charges, whose free atoms are spherical, spin-restricted Hartree–Fock ones.", "energies": "Single points on those structures in def2-TZVPD, with no counterpoise correction. ωB97M-V is the main method, and each molecule has the spin that is lowest in it. Open shells are unrestricted, and so is a singlet saddle, pair's complex or molecule with a partly filled d shell, where ωB97X-D3(BJ) finds that lower. Those states were tested for stability only in that functional, from which the others start. The d⁰ molecules of Cr, Ru and Os were tested too, unless a doubt says otherwise, but are taken as open shells only where all four functionals prefer that by 8 kJ/mol or more, since exact exchange favours it. Other singlet molecules are restricted and untested. r²SCAN has no exact exchange, and usually puts barriers too low. Spin–orbit coupling is left out, but for the levels of free O, OH and halogen atoms, which are from separate first-order PBE0 runs in our DFT code.", "CCSD(T)": "On restricted Hartree–Fock orbitals with a frozen core, in def2-TZVPP, plus MP2's change on going to def2-QZVPP. It isn't extrapolated to a complete basis. Transition metals' outer s and p shells, and the d shells of Ga to Br and In to I, are correlated in these valence bases with no counterpoise correction, which overbinds their saddles and complexes (by up to 26 kJ/mol, or 39%, in a few tests in MP2).", "thermal_terms": "Ideal gases at 1 bar, of rigid rotors with unscaled harmonic vibrations, each in one conformer. The entropy of modes under about 100 cm⁻¹ is damped by Grimme's formula. All the methods share these terms.", "rates": "Transition-state theory from the free reactants over each saddle, with Eckart's tunnelling. That is in series with their meeting, as hard spheres 5 Å across, and with the products' parting, by detailed balance with such a meeting (or for a single product, with its falling apart at kT/h). They're forward rates, in the limit of high pressure, with any complex in a steady state. An error of 10 kJ/mol changes one eightfold at 300 °C. The shared entropies' error can be tenfold too, and isn't in the spread."}, "known_errors": ["Against measurements on small molecules, ωB97M-V missed three of our five marks. Its reaction enthalpies are off by 7 kJ/mol on average (8%) in 27 cases with no transition metal, which passed, and by 20 (24%) in 14 with one, which missed. Its 16 rates of abstraction are off threefold on average, which passed. Its 12 other rates are off twentyfold, and their changes between like cases by 106%, which missed. The worst are its only two of transition metals: Ti(NMe2)4 with NH3 is ten million times too slow, for no known reason, and Fe(CO)4 with H2, which changes spin, 20,000 times too fast. Its 20 activation energies are off by 7 kJ/mol (42%), which missed. In that order CCSD(T), which lacks that Ti case, is off by 6%, 16%, elevenfold, eightfold and 21%. Four more cases have no calculated rate. Nearly all the rates are of silanes and germanes, and none is of Mo, W, Ru, Rh or Ir, nor of an exchange between centres, a silylation, an addition to an oxo or a transfer of O.", "In 47 random cases with a rate, most of them small, a separate search from other random starts gave one over ten times higher in 1 (2%), by 300,000 times, and over ten times lower in 2.", "DFT refines only the potential's lowest saddle for a stage, unless that fails. "], "molecules": {"SiCl(CH3)3": {"spin": "singlet", "reacting_bonds": ["Si–C 1.86 Å, order 1.15"], "charges_e": ["Si +0.39"], "dipole_D": 2.32, "symmetry_number": 3}, "SiCl2": {"spin": "singlet", "dipole_D": 0.89, "symmetry_number": 2}, "CH3SiCl(CH3)SiCl2CH3": {"spin": "singlet", "reacting_bonds": ["Si–Si 2.32 Å, order 0.89", "Si–C 1.85 Å, order 1.17"], "charges_e": ["Si +0.28", "Si +0.27"], "dipole_D": 1.91, "symmetry_number": 1}}, "the_parted_bond_in_the_product": "Si–C 3.55 Å, order 0.00", "reaction_enthalpy_at_298_K_kJ_mol": {"ωB97M-V": -133.5, "PW6B95-D3(BJ)": -144.1, "PBE0-D3(BJ)": -162.6, "r²SCAN-D4": -159.5, "CCSD(T)": -144.4, "range": "29.1 kJ/mol, 20% of their mean size", "signs": "agree"}, "of_which_zero_point_kJ_mol": 6.0, "reaction_entropy_at_298_K_J_mol_K": -155.7, "ωB97M-V_reaction_free_energy_at_1_bar_kJ_mol": {"100 °C": -74.5, "200 °C": -57.6, "300 °C": -40.8, "400 °C": -24.1}, "paths": [{"whole_spin": "singlet", "tries": 128, "path": "The lowest found. A lower one may exist.", "stages": [{"saddle_between": "the reactants' complex and the product, by descents on the potential, whose saddle is like this one", "imaginary_mode_cm-1": "344i", "enthalpy_over_the_free_reactants_at_298_K_kJ_mol": {"ωB97M-V": 113.1, "PW6B95-D3(BJ)": 96.9, "PBE0-D3(BJ)": 84.3, "r²SCAN-D4": 85.0, "CCSD(T)": 111.9, "range": "28.8 kJ/mol, 29% of their mean size", "signs": "agree"}, "of_which_zero_point_kJ_mol": 4.4, "entropy_at_298_K_J_mol_K": -182.7, "parting": ["Si–C 2.23 Å, order 0.49"], "forming": ["Si–Si 2.32 Å, order 0.83", "Si–C 2.10 Å, order 0.69"], "charge_on_the_first_reactants_atoms_e": 0.07, "structure_Å": "C 0.00 0.00 0.00; H 1.10 0.04 -0.08; H -0.34 0.99 0.35; H -0.45 -0.19 -0.98; Si -0.51 -1.31 1.22; C 0.26 -3.00 1.31; H 1.35 -2.93 1.21; H 0.04 -3.45 2.29; H -0.16 -3.66 0.53; C -1.57 -0.60 3.05; H -1.47 -0.15 4.05; H -2.07 -1.57 3.20; H -2.21 0.09 2.48; Cl -2.45 -1.80 0.48; Cl 0.83 -1.42 4.87; Si 0.52 -0.40 3.10; Cl 0.57 1.62 3.54"}]}], "rates": {"°C": [100, 200, 300, 400], "log10_rate_constant_cm3_per_molecule_and_s": {"ωB97M-V": [-31.8, -28.4, -26.1, -24.5], "PW6B95-D3(BJ)": [-29.6, -26.6, -24.6, -23.2], "PBE0-D3(BJ)": [-27.8, -25.2, -23.5, -22.3], "r²SCAN-D4": [-27.9, -25.3, -23.6, -22.3], "CCSD(T)": [-31.7, -28.3, -26.0, -24.4], "range": [4.0, 3.2, 2.6, 2.2]}, "ωB97M-V_log10_chance_per_collision": [-22.3, -18.9, -16.7, -15.1], "ωB97M-V_limited_at_300_°C_by": "a saddle", "ωB97M-V_tunnelling_factor_at_the_highest_saddle": [1.1, 1.0, 1.0, 1.0]}, "doubts": ["A single product has to lose its energy in collisions, so at a reactor's low pressure the rate can be far lower, or the product may fall apart in another way."], "run_times": ["search over shapes, conformers and spins, with the learned potential OrbMol-v2, 3 runs (3 to 17 atoms): 10 to 42 s each on 4 vCPUs (AMD EPYC).", "ωB97X-D3(BJ) relaxations and vibrations, and single points in four functionals, in PySCF, 2 runs (14 to 17 atoms): 279 to 1,218 s each on 8 vCPUs (AMD EPYC, Intel Xeon).", "ωB97X-D3(BJ) relaxations and vibrations, and single points in four functionals, in PySCF (3 atoms): 74 s on 4 vCPUs (AMD EPYC).", "search for a reaction's path, with the learned potential OrbMol-v2, 2 runs (17 atoms): 296 to 502 s each on 16 vCPUs (AMD EPYC, Intel Xeon).", "ωB97X-D3(BJ) saddle search and vibrations, and single points in four functionals, in PySCF (17 atoms): 1,275 s on 8 vCPUs (AMD EPYC).", "CCSD(T) in a triple-zeta basis, and MP2 in that and a quadruple-zeta one, in PySCF, 2 runs (17 atoms): 1,836 to 2,213 s each on 32 vCPUs (AMD EPYC, Intel Xeon).", "CCSD(T) in a triple-zeta basis, and MP2 in that and a quadruple-zeta one, in PySCF (14 atoms): 504 s on 16 vCPUs (AMD EPYC).", "CCSD(T) in a triple-zeta basis, and MP2 in that and a quadruple-zeta one, in PySCF (3 atoms): 32 s on 4 vCPUs (AMD EPYC)."]}